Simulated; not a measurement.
{"property": "ideal tensile strength", "host": "HfO2", "host_structure": "polar orthorhombic", "load": "tension along [0 0 1]", "series": ["Ideal strengths of polar orthorhombic HfO2", "The ideal strength of polar orthorhombic crystals in tension along [0 0 1]"], "definition": "The crystal is stretched along [0 0 1], which is z, with its atoms and the other five stresses relaxed. The x axis is along [1 0 0]. The ideal strength is the first peak of the true stress against the engineering strain, along a path that keeps the cell's periodicity and the symmetry that the load leaves. It is an upper bound for a crystal with no defects, and real ones usually fail far below it.", "method": "r²SCAN, PBEsol and RPBE each relaxed the crystal and followed its own path, in VASP 6.6.1 (a patched build), in a cell of 12 atoms with 128 k-points and Gaussian smearing of 0.07 eV. All values are from plane waves to 600 eV and the PAW datasets Hf_sv_GW and O_GW_new. Stresses were corrected for the basis's Pulay stress. An optimiser of ours relaxed whatever the load's symmetry leaves free, until what was left should change the stress by about 1% or 0.02 GPa, though a point, even the peak, can be some 6% high where the crystal is about to give way. The highest point was then nudged, within that symmetry, and relaxed again more tightly. A fall of under 2% or 0.03 GPa isn't counted as a peak. The peak is the highest calculated point, so its strain can be off by half a step, and its stress can be about 2% low. HSE06 is a single point at r²SCAN's peak, on 27 k-points. Its stress is the slope of its energy along that path, with r²SCAN's change to the finer mesh added, so it only estimates its own peak. The runs had no spin. r²SCAN's path was tested near its highest stress, and further back if it was unstable there. The test took the phonons by finite displacements (Phonopy), at the 2 wavevectors of a supercell of 24 atoms with 27 k-points, and long waves in every direction from the elastic constants under that stress. It misses instabilities at other wavevectors, and any that has healed by that strain. Wavevectors are in the conventional cell's reciprocal vectors. Gaps are those on the k-mesh. There is no spin–orbit coupling, zero-point motion or temperature.", "known_errors": "On the cases calculated so far, the main method missed its check against published measurements, most of them taken from abstracts or at second hand: the limit in tension should be at least the strength of the best whiskers, nanowires and sheets, and was 2.4 times that at the median of 31 axes. But it was over 10% below in 5, mostly fcc metals along [1 1 0], whose measurements are themselves doubtful. Over all, the order was right in 84% of the pairs whose measurements differ by over 30%. In a sample of cases, a finer k-mesh with less smearing moved most peaks by under 1%, but several metals' by up to 7%. Where a curve pauses, the mesh can also decide whether that pause counts as the first peak, and so change the value severalfold. Single points in a second code, our DFT code, on the same structures gave most peak stresses within 2%, and all over 1 GPa within 6%. Where PBEsol's peak was estimated in the same way as HSE06's, as a test, it missed that functional's own by 1% at the median, but by over 10% in a few cases.", "doubts": ["Some of these results are doubtful; see the notes after them."], "peak_stress_GPa": {"r2SCAN": 26.6, "PBEsol": 25.8, "RPBE": 15.0, "HSE06": 27.2}, "agreement": "The methods span 12.2 GPa, or 52% of their mean size.", "strain_at_the_peak_percent": {"r2SCAN": 9.1, "PBEsol": 9.2, "RPBE": 5.0}, "how_the_path_ends": {"r2SCAN and PBEsol": "The stress passes through a smooth peak.", "RPBE": "The stress falls steeply or the crystal gives way between the peak and a strain of 5.3%."}, "earlier_instability": "In r²SCAN no tested phonon or long wave is clearly unstable at a strain of 8.8%, where the stress is 100% of its highest.", "peak_stress_over_modulus_under_this_load_r2SCAN": 0.074, "unstrained_crystal": {"space_group": "Pca2_1 (29)", "conventional_cell_to_which_the_indices_refer": {"r2SCAN": {"a_ang": 5.237, "b_ang": 5.026, "c_ang": 5.052}, "PBEsol": {"a_ang": 5.225, "b_ang": 5.017, "c_ang": 5.039}, "RPBE": {"a_ang": 5.339, "b_ang": 5.099, "c_ang": 5.135}}, "modulus_under_this_load_from_the_elastic_constants_r2SCAN_GPa": 360, "the_same_from_a_parabola_through_the_path's_first_three_points_r2SCAN_GPa": 365, "structure_r2SCAN": {"cell_ang": [[5.237, 0.0, 0.0], [0.0, 5.026, 0.0], [0.0, 0.0, 5.052]], "atoms_ang": ["Hf 0.172 1.344 1.256", "Hf 5.065 3.682 3.782", "Hf 2.791 3.682 1.256", "Hf 2.446 1.344 3.782", "O 1.924 0.356 0.554", "O 3.313 4.669 3.080", "O 4.542 4.669 0.554", "O 0.695 0.356 3.080", "O 1.223 2.711 -0.007", "O 4.014 2.315 2.519", "O 3.842 2.315 -0.007", "O 1.395 2.711 2.519"]}}, "path_r2SCAN": {"columns": ["strain_percent", "stress_GPa", "energy_meV_per_atom", "volume_change_percent", "strain_along_x_percent", "strain_along_y_percent", "the_Hf–O_bond_that_stretches_most_ang", "gap_eV"], "rows": ["0.0 | 0.0 | 0.0 | 0.0 | 0.0 | 0.0 | 2.139 | 4.94", "1.0 | 3.64 | 1.2 | 0.5 | -0.2 | -0.3 | 2.148 | 4.91", "2.5 | 9.03 | 7.7 | 1.4 | -0.5 | -0.7 | 2.164 | 4.85", "5.0 | 17.6 | 30.5 | 2.7 | -0.8 | -1.4 | 2.201 | 4.71", "7.5 | 24.5 | 66.2 | 4.0 | -1.0 | -2.3 | 2.276 | 4.44", "8.8 | 26.5 | 87.6 | 4.5 | -1.1 | -2.8 | 2.343 | 4.28", "9.1 | 26.6 | 93.9 | 4.6 | -1.1 | -3.0 | 2.37 | 4.25", "9.4 | 26.5 | 98.6 | 4.7 | -1.1 | -3.2 | 2.392 | 4.23", "9.7 | 26.1 | 104.0 | 4.8 | -1.1 | -3.4 | 2.424 | 4.21", "10.0 | 25.4 | 109.2 | 4.8 | -1.0 | -3.7 | 2.463 | 4.21"]}, "tests_of_stability_r2SCAN": {"columns": ["strain_percent", "lowest_phonon", "stiffness_of_the_softest_long_wave_GPa"], "rows": ["8.8 | 2.53 THz at q = (0.5, 0.5, 0.5) | 27.9"]}, "path_PBEsol_strain_percent_and_stress_GPa": "0.0 0.0; 1.0 3.38; 2.5 8.48; 5.0 16.7; 7.5 23.6; 8.8 25.5; 9.2 25.8; 10.0 25.2; 12.5 12.0", "path_RPBE_strain_percent_and_stress_GPa": "0.0 0.0; 1.0 3.26; 2.5 8.06; 3.8 11.8; 4.4 13.6; 5.0 15.0", "at_the_highest_stress_r2SCAN": {"space_group": "Pca2_1 (29)", "stresses_xx_yy_zz_yz_xz_xy_GPa_tension_positive": [0.01, 0.0, 26.6, 0.0, 0.0, 0.0], "bonds_in_the_cell_with_their_lengths_unstrained_and_here_ang": ["4 Hf–O: 2.14 to 2.37", "4 O–O: 2.53 to 2.76", "4 Hf–O: 2.14 to 2.19", "4 Hf–O: 2.12 to 2.15", "4 Hf–O: 2.24 to 2.26", "4 Hf–O: 2.23 to 2.24", "4 O–O: 2.52 to 2.50", "4 Hf–O: 2.03 to 2.01", "4 Hf–O: 2.13 to 2.08"], "structure": {"cell_ang": [[5.177, 0.0, 0.0], [0.0, 4.874, 0.0], [0.0, 0.0, 5.512]], "atoms_ang": ["Hf 0.184 1.332 1.337", "Hf 4.994 3.543 4.093", "Hf 2.772 3.543 1.337", "Hf 2.405 1.332 4.093", "O 1.904 0.363 0.684", "O 3.273 4.512 3.441", "O 4.493 4.512 0.684", "O 0.684 0.363 3.441", "O 1.227 2.657 -0.053", "O 3.951 2.218 2.703", "O 3.816 2.218 -0.053", "O 1.362 2.657 2.703"]}}, "gaps_there_on_HSE06's_mesh_eV": {"HSE06": 5.64, "r2SCAN": 4.51}, "notes_on_the_results": {"doubts": ["The functionals peak at very different strains, so they may not fail in the same way."]}, "run_times": ["r²SCAN relaxation of the crystal, in VASP (12 atoms): 369 s on 32 vCPUs (Intel Xeon).", "r²SCAN relaxations along the path, in VASP (12 atoms): 775 s on 32 vCPUs (AMD EPYC).", "HSE06 single point at the peak, in VASP (12 atoms): 424 s on 32 vCPUs (AMD EPYC).", "r²SCAN single point at the peak, in VASP (12 atoms): 27 s on 32 vCPUs (Intel Xeon).", "r²SCAN phonons and stiffness of the unstrained crystal, in VASP (24 atoms): 2,700 s on 32 vCPUs (AMD EPYC).", "r²SCAN phonons and stiffness of the strained crystal, in VASP (24 atoms): 2,663 s on 32 vCPUs (AMD EPYC).", "PBEsol relaxation of the crystal, in VASP (12 atoms): 151 s on 32 vCPUs (AMD EPYC).", "PBEsol relaxations along the path, in VASP (12 atoms): 674 s on 32 vCPUs (AMD EPYC).", "RPBE relaxation of the crystal, in VASP (12 atoms): 165 s on 32 vCPUs (Intel Xeon).", "RPBE relaxations along the path, in VASP, 2 runs (12 atoms): 306 to 1,237 s each on 32 vCPUs (AMD EPYC, Intel Xeon)."]}